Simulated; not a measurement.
{"reaction": "Ta(CH3O)5 + NH2 → Ta(CH3O)4(HCHO) + NH3", "what": "Abstraction in the gas: NH2 takes H from C.", "about": "One reaction of two uncharged molecules in the gas. The first is a precursor for atomic layer or chemical vapour deposition, a fragment of one or the product of its earlier exchanges, and the other a co-reactant, etchant, by-product or radical that it may meet. Such reactions run where doses overlap, and are only analogues of those on a surface. The reaction was listed by rule, so the same pair may react faster in another way, and its molecules may never have been made. Each is taken as a monomer, though some, such as BH3 and many of Al's, dimerise. Formulas show which atoms are joined, and no multiple bonds.", "method": {"program": "PySCF 2.15.1, in Gaussian basis sets with density fitting. Elements beyond Kr have scalar-relativistic core potentials, and lighter ones no relativity.", "search": "The learned potential OrbMol-v2 searched each molecule's shapes, conformers and spins. It sought the path from random guesses with the bonds half made, and by drawing the free molecules together, and followed each saddle down on both sides. Isomers of one complex are taken to interconvert freely.", "structures": "The lowest few forms of each molecule and the lowest path's saddles were relaxed in ωB97X-D3(BJ), in def2-TZVP with def2-SVP on C and H. So were that path's intermediates, and the reactants' complex and the deepest one where the potential binds them by over 34 kJ/mol, in one whole spin. That functional also gave the harmonic vibrations (by finite differences), the dipoles, the Mayer bond orders and the Hirshfeld charges, whose free atoms are spherical, spin-restricted Hartree–Fock ones.", "energies": "Single points on those structures in def2-TZVPD, with no counterpoise correction. ωB97M-V is the main method, and each molecule has the spin that is lowest in it. Open shells are unrestricted, and so is a singlet saddle, pair's complex or molecule with a partly filled d shell, where ωB97X-D3(BJ) finds that lower. Those states were tested for stability only in that functional, from which the others start. The d⁰ molecules of Cr, Ru and Os were tested too, unless a doubt says otherwise, but are taken as open shells only where all four functionals prefer that by 8 kJ/mol or more, since exact exchange favours it. Other singlet molecules are restricted and untested. r²SCAN has no exact exchange, and usually puts barriers too low. Spin–orbit coupling is left out, but for the levels of free O, OH and halogen atoms, which are from separate first-order PBE0 runs in our DFT code.", "thermal_terms": "Ideal gases at 1 bar, of rigid rotors with unscaled harmonic vibrations, each in one conformer. The entropy of modes under about 100 cm⁻¹ is damped by Grimme's formula. All the methods share these terms.", "rates": "Transition-state theory from the free reactants over each saddle, with Eckart's tunnelling. That is in series with their meeting, as hard spheres 5 Å across, and with the products' parting, by detailed balance with such a meeting (or for a single product, with its falling apart at kT/h). They're forward rates, in the limit of high pressure, with any complex in a steady state. An error of 10 kJ/mol changes one eightfold at 300 °C. The shared entropies' error can be tenfold too, and isn't in the spread."}, "known_errors": ["Against measurements on small molecules, ωB97M-V missed three of our five marks. Its reaction enthalpies are off by 7 kJ/mol on average (8%) in 27 cases with no transition metal, which passed, and by 20 (24%) in 14 with one, which missed. Its 16 rates of abstraction are off threefold on average, which passed. Its 12 other rates are off twentyfold, and their changes between like cases by 106%, which missed. The worst are its only two of transition metals: Ti(NMe2)4 with NH3 is ten million times too slow, for no known reason, and Fe(CO)4 with H2, which changes spin, 20,000 times too fast. Its 20 activation energies are off by 7 kJ/mol (42%), which missed. In that order CCSD(T), which lacks that Ti case, is off by 6%, 16%, elevenfold, eightfold and 21%. Four more cases have no calculated rate. Nearly all the rates are of silanes and germanes, and none is of Mo, W, Ru, Rh or Ir, nor of an exchange between centres, a silylation, an addition to an oxo or a transfer of O.", "In 47 random cases with a rate, most of them small, a separate search from other random starts gave one over ten times higher in 1 (2%), by 300,000 times, and over ten times lower in 2.", "DFT refines only the potential's lowest saddle for a stage, unless that fails. "], "molecules": {"Ta(CH3O)5": {"spin": "singlet", "reacting_bonds": ["C–H 1.10 Å, order 0.96"], "charges_e": ["Ta +0.87", "C -0.03"], "dipole_D": 1.15, "symmetry_number": 1}, "NH2": {"spin": "doublet", "dipole_D": 1.95, "symmetry_number": 2}, "Ta(CH3O)4(HCHO)": {"spin": "doublet", "charges_e": ["Ta +0.88"], "dipole_D": 0.64, "symmetry_number": 1}, "NH3": {"spin": "singlet", "reacting_bonds": ["N–H 1.01 Å, order 1.00"], "charges_e": ["N -0.33"], "dipole_D": 1.7, "symmetry_number": 3}}, "reaction_enthalpy_at_298_K_kJ_mol": {"ωB97M-V": -56.4, "PW6B95-D3(BJ)": -59.8, "PBE0-D3(BJ)": -59.5, "r²SCAN-D4": -60.3, "range": "3.9 kJ/mol, 7% of their mean size", "signs": "agree"}, "of_which_zero_point_kJ_mol": 1.8, "reaction_entropy_at_298_K_J_mol_K": 5.3, "ωB97M-V_reaction_free_energy_at_1_bar_kJ_mol": {"100 °C": -58.3, "200 °C": -59.0, "300 °C": -59.7, "400 °C": -60.4}, "paths": [{"whole_spin": "doublet", "tries": 224, "path": "The lowest found. A lower one may exist.", "stages": [{"saddle_between": "the reactants' complex and the products' complex, by descents on the potential, whose saddle is like this one", "imaginary_mode_cm-1": "854i", "enthalpy_over_the_free_reactants_at_298_K_kJ_mol": {"ωB97M-V": -28.7, "PW6B95-D3(BJ)": -36.2, "PBE0-D3(BJ)": -41.0, "r²SCAN-D4": -53.3, "range": "24.6 kJ/mol, 62% of their mean size", "signs": "agree"}, "of_which_zero_point_kJ_mol": 3.5, "entropy_at_298_K_J_mol_K": -165.6, "parting": ["C–H 1.20 Å, order 0.72"], "forming": ["N–H 1.57 Å, order 0.25"], "other_bonds_between_the_two": ["Ta–N 2.34 Å, order 0.41"], "charge_on_the_first_reactants_atoms_e": -0.12, "spin_on_them": 0.39, "structure_Å": "Ta 0.00 0.00 0.00; C -2.37 1.85 -0.16; H -1.39 2.51 -0.36; H -2.87 2.34 0.69; H -2.96 1.95 -1.09; O -1.93 0.59 0.10; C 2.76 0.22 -1.40; H 2.23 0.13 -2.37; H 3.25 1.21 -1.35; H 3.55 -0.55 -1.36; O 1.88 0.05 -0.34; C -0.62 0.93 2.92; H -0.36 1.96 3.24; H -0.46 0.25 3.77; H -1.70 0.91 2.66; O 0.16 0.54 1.84; C -0.62 -2.98 -0.46; H 0.13 -3.76 -0.25; H -1.62 -3.38 -0.20; H -0.60 -2.75 -1.54; O -0.35 -1.84 0.30; C -1.35 0.02 -2.82; H -1.21 -0.66 -3.68; H -2.31 -0.21 -2.33; H -1.41 1.05 -3.22; O -0.27 -0.10 -1.93; N 0.16 2.29 -0.44; H 0.35 2.66 -1.38; H 0.49 2.96 0.25"}], "lowest_complexes_found": [{"what": "the products' complex", "enthalpy_over_the_free_reactants_at_298_K_kJ_mol": {"ωB97M-V": -130.7, "PW6B95-D3(BJ)": -128.1, "PBE0-D3(BJ)": -130.9, "r²SCAN-D4": -132.7, "range": "4.6 kJ/mol, 4% of their mean size", "signs": "agree"}, "entropy_at_298_K_J_mol_K": -142.2, "parting": ["C–H 2.36 Å, order 0.10"], "forming": ["N–H 1.02 Å, order 0.93"], "other_bonds_between_the_two": ["Ta–N 2.37 Å, order 0.42"], "charge_on_the_first_reactants_atoms_e": -0.09, "spin_on_them": 0.98}, {"what": "the reactants' complex", "enthalpy_over_the_free_reactants_at_298_K_kJ_mol": {"ωB97M-V": -52.6, "PW6B95-D3(BJ)": -57.9, "PBE0-D3(BJ)": -56.5, "r²SCAN-D4": -68.1, "range": "15.5 kJ/mol, 26% of their mean size", "signs": "agree"}, "entropy_at_298_K_J_mol_K": -146.6, "parting": ["C–H 1.11 Å, order 0.97"], "forming": ["N–H 3.10 Å, order 0.00"], "other_bonds_between_the_two": ["Ta–N 2.27 Å, order 0.46", "O–N 2.34 Å, order 0.20"], "charge_on_the_first_reactants_atoms_e": -0.11, "spin_on_them": 0.24}]}], "rates": {"°C": [100, 200, 300, 400], "log10_rate_constant_cm3_per_molecule_and_s": {"ωB97M-V": [-11.0, -11.7, -12.0, -12.2], "PW6B95-D3(BJ)": [-10.0, -10.8, -11.3, -11.7], "PBE0-D3(BJ)": [-9.6, -10.3, -10.9, -11.3], "r²SCAN-D4": [-9.3, -9.4, -9.9, -10.4], "range": [1.7, 2.3, 2.1, 1.8]}, "ωB97M-V_log10_chance_per_collision": [-1.8, -2.5, -2.9, -3.1], "ωB97M-V_limited_at_300_°C_by": "a saddle", "ωB97M-V_tunnelling_factor_at_the_highest_saddle": [1.0, 1.0, 1.0, 1.0]}, "doubts": ["Some of these results are doubtful; see the notes after them."], "notes_on_the_results": {"doubts": ["Its highest saddle lies below the free reactants in electronic energy, where transition-state theory overstates the rate. No barrier was sought on the way into the complex before it."]}, "run_times": ["search over shapes, conformers and spins, with the learned potential OrbMol-v2, 2 runs (25 to 26 atoms): 161 to 218 s each on 16 vCPUs (AMD EPYC).", "ωB97X-D3(BJ) relaxations and vibrations, and single points in four functionals, in PySCF, 2 runs (25 to 26 atoms): 2,160 to 6,049 s each on 16 vCPUs (AMD EPYC).", "search over shapes, conformers and spins, with the learned potential OrbMol-v2, 2 runs (3 to 4 atoms): 9 to 12 s each on 4 vCPUs (AMD EPYC).", "ωB97X-D3(BJ) relaxations and vibrations, and single points in four functionals, in PySCF, 2 runs (3 to 4 atoms): 12 to 16 s each on 4 vCPUs (AMD EPYC).", "search for a reaction's path, with the learned potential OrbMol-v2, 2 runs (29 atoms): 712 to 1,217 s each on 16 vCPUs (AMD EPYC, Intel Xeon).", "ωB97X-D3(BJ) saddle search and vibrations, and single points in four functionals, in PySCF (29 atoms): 5,505 s on 16 vCPUs (Intel Xeon).", "ωB97X-D3(BJ) relaxation of a complex, its vibrations, and single points in four functionals, in PySCF, 2 runs (29 atoms): 8,053 to 9,384 s each on 16 vCPUs (AMD EPYC, Intel Xeon)."]}